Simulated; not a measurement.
{"series": "Wet etching by HF₂⁻, with 3 further water molecules: SiOH with three bridges to a siloxane cage", "what_changes": "the cage", "about": "These values are gathered from the members' own records, and the series may have further members that aren't given here. A pair of members is compared in the methods that have both. The methods disagree on it if two put it in opposite orders, each by more than any stated margin, and it's otherwise too close to tell if one is within that margin. Signs are counted likewise. A percentage is null where the mean size is within the margin. Agreement between methods doesn't show that they're right.", "quantities": [{"quantity": "the free-energy barrier at 25 °C, in kJ/mol, as the largest rise from the separate reactants, their complex or an intermediate", "methods_and_checks": ["Each cluster is a free molecule, whose name gives the bond that breaks after a dash, or as atoms 1 and 2 of its SMILES, and one step's rate isn't a film's etch rate. The functionals' values are def2-TZVPD single points by PySCF 2.15.1, in SMD water unless another continuum is named, on B3LYP-D4's structures, which a learned potential proposed, and with B3LYP-D4's vibrations. Any CCSD(T) is Psi4 1.11's DLPNO, with MP2's correction to the basis limit and ωB97M-V's solvation. The separate reactants are the cluster alone, and the etchant with its waters, each at 1 mol/L but for water, which is pure. Every method's barrier is along the path whose top is the lowest found by ωB97M-V, though it may start from a minimum beside that path, and every method's highest free energy is on that same path, which needn't be the lowest by the other methods. These calculations missed their check against measurements. ωB97M-V's barriers are 13 kJ/mol (17%) off on average for molecules in water, and order 49 of 53 clearly different pairs rightly, but its differences are about as far off as the measured ones are large. Against films' etch rates it's 27 kJ/mol (30%) off for Si, Ge and their compounds, and 44 (54%) too low for metals' oxides. It orders only 24 of 35 clear pairs of films rightly, and wrongly makes nitride faster than silica in dilute HF, and Ge slower than Si in H₂O₂."], "members": [{"member": "Si(OH)–O at a corner of the cage Si₄O₆, whose other corners bear H", "note": "Associative.", "ωB97M-V": 38.7, "PBE0-D3(BJ)": 44.6, "r²SCAN-D4": 32.7, "LC-ωPBE-D3(BJ)": 48.7, "ωB97M-V in C-PCM": 38.2}, {"member": "Si(OH)–O at a corner of the prism Si₆O₉, on the edge between its two triangles, whose other corners bear H", "note": "Associative.", "ωB97M-V": 62.4, "PBE0-D3(BJ)": 71.5, "r²SCAN-D4": 50.4, "LC-ωPBE-D3(BJ)": 74.8, "ωB97M-V in C-PCM": 64.7}, {"member": "Si(OH)–O at a bridgehead of the cage Si(OSiH₂O)₃SiH", "note": "Associative.", "ωB97M-V": 51.0, "PBE0-D3(BJ)": 57.8, "r²SCAN-D4": 45.7, "LC-ωPBE-D3(BJ)": 62.2, "ωB97M-V in C-PCM": 47.3}, {"member": "Si(OH)–O at a corner of the cube Si₈O₁₂, whose other corners bear H", "note": "Associative.", "ωB97M-V": 61.6, "PBE0-D3(BJ)": 66.2, "r²SCAN-D4": 54.0, "LC-ωPBE-D3(BJ)": 69.1, "ωB97M-V in C-PCM": 59.1}], "agreement": {"margin": 4.0, "all methods": {"on_each_member's_sign": {"agree": 4, "disagree": 0}, "on_each_pair's_order": {"agree": 5, "disagree": 0, "too_close_to_tell": 1}}, "PBE0-D3(BJ) against ωB97M-V": {"on_each_member's_sign": {"agree": 4, "disagree": 0}, "on_each_pair's_order": {"agree": 5, "disagree": 0, "too_close_to_tell": 1}, "mean_difference": 6.6, "mean_absolute_difference_as_percent_of_the_mean_size": 12.4, "mean_absolute_difference_in_changes_between_members_as_percent_of_their_mean_size": 17.6}, "r²SCAN-D4 against ωB97M-V": {"on_each_member's_sign": {"agree": 4, "disagree": 0}, "on_each_pair's_order": {"agree": 5, "disagree": 0, "too_close_to_tell": 1}, "mean_difference": -7.72, "mean_absolute_difference_as_percent_of_the_mean_size": 14.5, "mean_absolute_difference_in_changes_between_members_as_percent_of_their_mean_size": 26.6}, "LC-ωPBE-D3(BJ) against ωB97M-V": {"on_each_member's_sign": {"agree": 4, "disagree": 0}, "on_each_pair's_order": {"agree": 5, "disagree": 0, "too_close_to_tell": 1}, "mean_difference": 10.3, "mean_absolute_difference_as_percent_of_the_mean_size": 19.2, "mean_absolute_difference_in_changes_between_members_as_percent_of_their_mean_size": 19.5}, "ωB97M-V in C-PCM against ωB97M-V": {"on_each_member's_sign": {"agree": 4, "disagree": 0}, "on_each_pair's_order": {"agree": 5, "disagree": 0, "too_close_to_tell": 1}, "mean_difference": -1.1, "mean_absolute_difference_as_percent_of_the_mean_size": 4.2, "mean_absolute_difference_in_changes_between_members_as_percent_of_their_mean_size": 24.5}}}, {"quantity": "the path's highest free energy above the separate reactants at 25 °C, in kJ/mol", "methods_and_checks": ["Each cluster is a free molecule, whose name gives the bond that breaks after a dash, or as atoms 1 and 2 of its SMILES, and one step's rate isn't a film's etch rate. The functionals' values are def2-TZVPD single points by PySCF 2.15.1, in SMD water unless another continuum is named, on B3LYP-D4's structures, which a learned potential proposed, and with B3LYP-D4's vibrations. Any CCSD(T) is Psi4 1.11's DLPNO, with MP2's correction to the basis limit and ωB97M-V's solvation. The separate reactants are the cluster alone, and the etchant with its waters, each at 1 mol/L but for water, which is pure. Every method's barrier is along the path whose top is the lowest found by ωB97M-V, though it may start from a minimum beside that path, and every method's highest free energy is on that same path, which needn't be the lowest by the other methods. These calculations missed their check against measurements. ωB97M-V's barriers are 13 kJ/mol (17%) off on average for molecules in water, and order 49 of 53 clearly different pairs rightly, but its differences are about as far off as the measured ones are large. Against films' etch rates it's 27 kJ/mol (30%) off for Si, Ge and their compounds, and 44 (54%) too low for metals' oxides. It orders only 24 of 35 clear pairs of films rightly, and wrongly makes nitride faster than silica in dilute HF, and Ge slower than Si in H₂O₂."], "members": [{"member": "Si(OH)–O at a corner of the cage Si₄O₆, whose other corners bear H", "ωB97M-V": 38.7, "PBE0-D3(BJ)": 44.6, "r²SCAN-D4": 32.7, "LC-ωPBE-D3(BJ)": 48.7, "ωB97M-V in C-PCM": 38.2}, {"member": "Si(OH)–O at a corner of the prism Si₆O₉, on the edge between its two triangles, whose other corners bear H", "ωB97M-V": 62.4, "PBE0-D3(BJ)": 71.5, "r²SCAN-D4": 50.4, "LC-ωPBE-D3(BJ)": 74.8, "ωB97M-V in C-PCM": 64.7}, {"member": "Si(OH)–O at a bridgehead of the cage Si(OSiH₂O)₃SiH", "ωB97M-V": 51.0, "PBE0-D3(BJ)": 57.8, "r²SCAN-D4": 45.7, "LC-ωPBE-D3(BJ)": 62.2, "ωB97M-V in C-PCM": 47.3}, {"member": "Si(OH)–O at a corner of the cube Si₈O₁₂, whose other corners bear H", "ωB97M-V": 61.6, "PBE0-D3(BJ)": 66.2, "r²SCAN-D4": 54.0, "LC-ωPBE-D3(BJ)": 69.1, "ωB97M-V in C-PCM": 59.1}], "agreement": {"margin": 4.0, "all methods": {"on_each_member's_sign": {"agree": 4, "disagree": 0}, "on_each_pair's_order": {"agree": 5, "disagree": 0, "too_close_to_tell": 1}}, "PBE0-D3(BJ) against ωB97M-V": {"on_each_member's_sign": {"agree": 4, "disagree": 0}, "on_each_pair's_order": {"agree": 5, "disagree": 0, "too_close_to_tell": 1}, "mean_difference": 6.6, "mean_absolute_difference_as_percent_of_the_mean_size": 12.4, "mean_absolute_difference_in_changes_between_members_as_percent_of_their_mean_size": 17.6}, "r²SCAN-D4 against ωB97M-V": {"on_each_member's_sign": {"agree": 4, "disagree": 0}, "on_each_pair's_order": {"agree": 5, "disagree": 0, "too_close_to_tell": 1}, "mean_difference": -7.72, "mean_absolute_difference_as_percent_of_the_mean_size": 14.5, "mean_absolute_difference_in_changes_between_members_as_percent_of_their_mean_size": 26.6}, "LC-ωPBE-D3(BJ) against ωB97M-V": {"on_each_member's_sign": {"agree": 4, "disagree": 0}, "on_each_pair's_order": {"agree": 5, "disagree": 0, "too_close_to_tell": 1}, "mean_difference": 10.3, "mean_absolute_difference_as_percent_of_the_mean_size": 19.2, "mean_absolute_difference_in_changes_between_members_as_percent_of_their_mean_size": 19.5}, "ωB97M-V in C-PCM against ωB97M-V": {"on_each_member's_sign": {"agree": 4, "disagree": 0}, "on_each_pair's_order": {"agree": 5, "disagree": 0, "too_close_to_tell": 1}, "mean_difference": -1.1, "mean_absolute_difference_as_percent_of_the_mean_size": 4.2, "mean_absolute_difference_in_changes_between_members_as_percent_of_their_mean_size": 24.5}}}]}